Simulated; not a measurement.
{"series": "Adsorption of the hydrogen halides on GaN(0001), with three F for every four top Ga atoms", "what_changes": "the halogen", "about": "These values are gathered from the members' own records, and the series may have further members that aren't given here. A pair of members is compared in the methods that have both. The methods disagree on it if two put it in opposite orders, each by more than any stated margin, and it's otherwise too close to tell if one is within that margin. Signs are counted likewise. A percentage is null where the mean size is within the margin. Agreement between methods doesn't show that they're right.", "quantities": [{"quantity": "adsorption energy, in eV", "methods_and_checks": ["Plane-wave PAW DFT, with one adsorbate in a periodic slab's cell. A learned potential proposed the poses, r²SCAN+rVV10 relaxed the best, and the other functionals took its lowest structure, which they relaxed again on metals and left as it was elsewhere, so another form may be lower in them. Each value is for the lowest structure found in which the adsorbate stays whole, counted from the clean slab and the free adsorbate, and is negative for binding. A member that reacted in every start, or in effect in its lowest structure, is missing. Reactions weren't searched for and no barrier was calculated, so a member with no remark on a lower product may be only metastable too. Members can also differ in their cell, as each one's coverage shows, and unlike surfaces in their slab's thickness and in how fully they're ended."], "members": [{"member": "HF", "note": "1.0 per nm²; F bonded to the surface's Ga at 1.89 Å, hydrogen-bonded, with 1 F–H bond much stretched, with 2 Ga–F bonds of the slab opened; its class is unchecked against measurements; its own record has a doubt", "r²SCAN+rVV10": -1.31, "rev-vdW-DF2": -1.05, "RPBE-D3": -0.86, "HSE06-D3": -1.16, "ωB97M-V": -1.17}, {"member": "HCl", "note": "1.0 per nm²; hydrogen-bonded; the search also met a lower product of a reaction, at -1.53 eV in r²SCAN+rVV10; its class is unchecked against measurements", "r²SCAN+rVV10": -0.2, "rev-vdW-DF2": -0.16, "RPBE-D3": -0.17, "HSE06-D3": -0.21, "ωB97M-V": -0.17}, {"member": "HBr", "note": "1.0 per nm²; hydrogen-bonded; the search also met a lower product of a reaction, at -1.88 eV in r²SCAN+rVV10; its class is unchecked against measurements", "r²SCAN+rVV10": -0.19, "rev-vdW-DF2": -0.15, "RPBE-D3": -0.17, "HSE06-D3": -0.21, "ωB97M-V": -0.17}], "agreement": {"margin": 0.05, "all methods": {"on_each_member's_sign": {"agree": 3, "disagree": 0}, "on_each_pair's_order": {"agree": 2, "disagree": 0, "too_close_to_tell": 1}}, "rev-vdW-DF2 against r²SCAN+rVV10": {"on_each_member's_sign": {"agree": 3, "disagree": 0}, "on_each_pair's_order": {"agree": 2, "disagree": 0, "too_close_to_tell": 1}, "mean_difference": 0.113, "mean_absolute_difference_as_percent_of_the_mean_size": 20.0, "mean_absolute_difference_in_changes_between_members_as_percent_of_their_mean_size": 19.6}, "RPBE-D3 against r²SCAN+rVV10": {"on_each_member's_sign": {"agree": 3, "disagree": 0}, "on_each_pair's_order": {"agree": 2, "disagree": 0, "too_close_to_tell": 1}, "mean_difference": 0.167, "mean_absolute_difference_as_percent_of_the_mean_size": 29.4, "mean_absolute_difference_in_changes_between_members_as_percent_of_their_mean_size": 38.4}, "HSE06-D3 against r²SCAN+rVV10": {"on_each_member's_sign": {"agree": 3, "disagree": 0}, "on_each_pair's_order": {"agree": 2, "disagree": 0, "too_close_to_tell": 1}, "mean_difference": 0.04, "mean_absolute_difference_as_percent_of_the_mean_size": 10.6, "mean_absolute_difference_in_changes_between_members_as_percent_of_their_mean_size": 15.2}, "ωB97M-V against r²SCAN+rVV10": {"on_each_member's_sign": {"agree": 3, "disagree": 0}, "on_each_pair's_order": {"agree": 2, "disagree": 0, "too_close_to_tell": 1}, "mean_difference": 0.0633, "mean_absolute_difference_as_percent_of_the_mean_size": 11.2, "mean_absolute_difference_in_changes_between_members_as_percent_of_their_mean_size": 10.7}}}]}